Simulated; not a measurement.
{"formula": "GeP2", "space_group": "Pbam", "property": "effective masses", "method": {"name": "r²SCAN+rVV10 without spin–orbit coupling or phonons, as the bare bands' conductivity masses, averaged over each edge's carriers at 300 K", "program": "The DFT code and BoltzTraP2 26.3.1", "known_error": "In our tests against HSE06 with spin–orbit coupling, r²SCAN's mean masses were 8% off for the electrons of 12 semiconductors and 13% off for the holes of nine, which were mostly too light."}, "notes": ["The layers lie in the ac plane.", "A carrier's mass is the harmonic mean over directions.", "The distance to the next band is the least at one k-point, among the states within 0.1 eV of the edge.", "Spin–orbit coupling splits a degenerate valence top, and can make the holes' density-of-states mass lighter.", "Coordinates of k are in the reciprocal axes of the conventional cell.", "The remaining notes are on the crystal's structure and ground state.", "The gap in r²SCAN+rVV10 is typically 20 to 30% too narrow, by our tests."], "caution": "The crystal's structure or ground state is in some doubt; see the notes after the results.", "values": {"electron_mass_mₑ": 0.33, "electron_masses_by_direction_mₑ": {"along c": 0.13, "along b": 1.1, "along a": 1.7}, "electron_mass_within_layers_mₑ": 0.25, "electron_density_of_states_mass_mₑ": 0.97, "effective_density_of_conduction_states_at_300_K_per_cm3": 2.4e+19, "conduction_bottom_at": "zone-boundary point k = (0.5, 0, 0)", "distance_to_the_next_conduction_band_eV": 0.0, "hole_mass_mₑ": 0.62, "hole_masses_by_direction_mₑ": {"along a": 0.45, "along b": 0.75, "along c": 0.8}, "hole_mass_within_layers_mₑ": 0.57, "hole_density_of_states_mass_mₑ": 1.1, "effective_density_of_valence_states_at_300_K_per_cm3": 2.9e+19, "valence_top_at": "zone-boundary point k = (0.5, 0, 0)", "distance_to_the_next_valence_band_eV": 0.0}, "structure": {"cell": {"a": 10.056, "b": 14.477, "c": 3.504}, "sites": [["Ge", "4g", 0.0849, 0.1429, 0], ["Ge", "4h", 0.1978, 0.7686, 0.5], ["P", "4g", 0.1561, 0.2957, 0], ["P", "4g", 0.2242, 0.5486, 0], ["P", "4h", 0.0542, 0.8959, 0.5], ["P", "4h", 0.1123, 0.6121, 0.5]], "relaxed_in": "r²SCAN+rVV10", "starting_structure": "a guess, made by putting other elements into another crystal's structure, and relaxing or resizing it with learned potentials"}, "ground_state": {"method": "r²SCAN+rVV10", "program": "dft", "energy_above_hull_meV_per_atom": 3, "magnetic_order": "none"}, "notes_on_the_results": {"notes": ["Two bands meet at the valence top.", "The remaining notes are on the crystal's structure and ground state.", "Learned potentials relaxed some other structures of this formula and put them higher, and DFT didn't calculate them, so one may still be lower."]}, "run_times": {"this_property": ["r²SCAN+rVV10 single point with band energies, 6 runs (24 atoms, 20 k-points): from 8 s (bands at 28 k-points) to 35 s (bands at 320 k-points) on 16 vCPUs (AMD EPYC), summing to 2.6 min.", "BoltzTraP2, band interpolation and Boltzmann transport (24 atoms, 8 bands, 645 irreducible k-points): 8 s on 4 vCPUs (Intel Xeon).", "Together these used 43 vCPU-minutes."]}}